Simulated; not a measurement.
{"material": "P4₂/mnm MgF₂(100) on P2₁2₁2₁ Ag₂GeO₃(011)", "family": "junctions of semiconductors and insulators", "design": {"substrate": "Ag2GeO3", "film": "MgF2", "fit": 1}, "method": "One abrupt interface between two stoichiometric slabs in vacuum, at 0 K, with the film strained to the substrate. Indices are on the axes of each space group's standard setting. Each crystal was relaxed beforehand in r²SCAN+rVV10 in VASP. The learned potential PET-MAD ranked its faces and endings, and with D3 chose the arrangement, and but for magnetic metals and some other magnets set the film's thinning and inner displacements and each slab's far face, which DFT holds as they are. r²SCAN+rVV10 in our DFT code (PAW, 480 eV, dipole correction) relaxed up to 6 Å on each side of the interface, and the same atoms of each slab alone, for up to three pairs of endings. The values are those of the pair with the highest work of separation less the cost of its two cuts, which is the potential's less what the bare slabs gain in DFT. Band edges are those of the unstrained bulk crystals in HSE06, plus any spin–orbit shift from r²SCAN in VASP, lined up by the atoms' potentials in each slab's middle, and followed to the interface along any field there.", "check_against_measurements": {"summary": "The valence offsets were compared with published measurements on 103 pairs, whatever face was measured, and the conduction offsets on 40, many of them derived from measured gaps. They were 0.91 and 0.93 eV off (root mean square). Half of the valence offsets were within 0.38 eV, but 19 missed by over 1 eV, and the worst by 3.9 eV. Sorted afterwards, those with a face that is said to be made neutral by a partly filled plane, or with a warning of a field, did no better than predicting no change, and those with a gap of over 6 eV were about 1.2 eV off. The work and the dipole are unchecked. About a fifth of the library was added after this comparison: most of its magnets, ordered alloys and semimetals, every crystal of over 24 atoms, and those with Pr, Nd or a noble gas.", "properties": {"valence offset": {"bar": "missed, with a mean error in a change of 0.92 eV, against a bar of 0.35 and 1.76 for predicting no change", "least_change_taken_as_resolved": "0.95 eV"}, "conduction offset": {"bar": "missed, with a mean error in a change of 0.70 eV, against a bar of 0.35 and 1.42 for predicting no change", "least_change_taken_as_resolved": "0.95 eV"}}}, "warnings": ["Nothing tests how far the two crystals would react in time, or whether this interface could be grown. Other faces, endings or oxygen contents can give very different values."], "caution": "Some of these results are doubtful; see the notes after them.", "substrate": {"formula": "Ag2GeO3", "space_group": "P2_12_12_1", "lattice_lengths_A": [4.652, 6.931, 10.489], "face": "(011)", "cells_in_the_ending": 1, "outer_planes_before_relaxing": "Ag, AgO at 0.6 Å, O₂ at 1.1 Å, Ag at 1.4 Å (the cut goes through a plane of Ag₂, and leaves it partly filled, with Ag)", "on_the_relaxed_bare_face": "each element's outermost atom lies at a depth of 0.0 Å for Ag, 0.1 Å for O and 1.0 Å for Ge", "hse06_gap_eV": 1.24, "r2scan_rvv10_gap_without_spin_orbit_coupling_eV": 0.4, "spin_orbit_coupling_included": true, "bare_ionisation_energy_eV": 6.29, "bare_electron_affinity_eV": 5.05}, "film": {"formula": "MgF2", "space_group": "P4_2/mnm", "lattice_lengths_A": [4.586, 4.586, 3.027], "face": "(100)", "cells_in_the_ending": 1, "outer_planes_before_relaxing": "F, Mg at 0.9 Å, F at 1.8 Å, F at 2.3 Å", "on_the_relaxed_bare_face": "each element's outermost atom lies at a depth of 0.0 Å for F and 0.9 Å for Mg", "note": "The lattice lengths are the unstrained crystal's, and the bare levels the strained film's.", "hse06_gap_eV": 9.63, "r2scan_rvv10_gap_without_spin_orbit_coupling_eV": 8.14, "spin_orbit_coupling_included": false, "bare_ionisation_energy_eV": 11.41, "bare_electron_affinity_eV": 1.78}, "fit": "4 cells of MgF₂(100) on 1 of Ag₂GeO₃(011), with [010] along [100], in 58.5 Å² and 192 atoms; the film is strained by +3.8% and +1.4% in the plane and −2.5% along its normal", "values": {"valence_offset_eV": -3.76, "conduction_offset_eV": 4.63, "work_of_separation_J_per_m2": 0.79, "shortest_distance_across_A": 2.06, "interface_dipole_eV": 1.36, "alignment": "straddling (type I), with the lower conduction edge in Ag₂GeO₃ and the higher valence edge in Ag₂GeO₃"}, "standard_errors": {}, "definitions": {"valence_offset_eV": "The film's valence edge less the substrate's.", "conduction_offset_eV": "The film's conduction edge less the substrate's.", "work_of_separation_J_per_m2": "The energy to part the interface into two relaxed slabs, with the film still strained.", "shortest_distance_across_A": "The shortest distance between an atom of the substrate and one of the film.", "interface_dipole_eV": "How far joining raises the film's levels against the substrate's, from where a common vacuum level puts them."}, "search": ["the learned potential PET-MAD, with D3's dispersion, relaxed 48 placings of 3 pairs of endings, and has a work of separation of 0.82 J/m² for this one", "Ag₂GeO₃ ends, before relaxing and in one cell of its face, in Ag, AgO at 0.6 Å, O₂ at 1.1 Å, Ag at 1.4 Å (the cut goes through a plane of Ag₂, and leaves it partly filled, with Ag)", "MgF₂ ends, before relaxing and in one cell of its face, in F, Mg at 0.9 Å, F at 1.8 Å, F at 2.3 Å"], "other_endings": ["in the same DFT with Ag₂GeO₃ ending in Ag, Ag at 0.5 Å, O at 1.2 Å, O₂ at 1.6 Å (the cut goes through a plane of Ag₂, and leaves it partly filled, with Ag), which ranks 0.05 J/m² behind: valence offset −4.03 eV, conduction offset +4.36 eV, dipole +1.85 eV and work of separation 0.77 J/m², with a bare ionisation energy of 5.53 eV for Ag₂GeO₃ and Mg–O nearest across (its joined cell's furthest atom, of Ag, moved 3.21 Å; less sure, for a rearranged joined cell and a rearranged bare slab)", "in the same DFT with Ag₂GeO₃ ending in Ag, Ag at 0.5 Å, O at 1.2 Å, O₂ at 1.6 Å (the cut goes through a plane of Ag₂, and leaves it partly filled, with Ag), which ranks 0.53 J/m² behind: valence offset −6.44 eV, conduction offset +1.95 eV, dipole −0.53 eV and work of separation 0.28 J/m², with a bare ionisation energy of 5.50 eV for Ag₂GeO₃ and F–Ag nearest across (its joined cell's furthest atom, of Ag, moved 0.60 Å)"], "bonding": "shortest distance across 2.06 Å (Mg–O, the film's atom first); contacts within 1.17 times their covalent radii and 0.7 Å of both atoms' shortest: Mg–O 5.1 per nm² at 2.06–2.17 Å, F–Ag 1.7 per nm² at 2.20 Å, Mg–Ag 1.7 per nm² at 2.91 Å", "structure": {"cell_A": [[4.652, 0.0, 0.0], [0.0, 12.572, 0.0], [0.0, 0.0, 53.76]], "symbols": "Ag Ag O O O Ag Ge O Ag O Ge O O Ge O Ag O Ge Ag O O O Ag Ag Ag Ag O O O Ag Ge O Ag O Ge O O Ge O Ag O Ge Ag O O O Ag Ag Ag Ag O O O Ag Ge O Ag O Ge O O Ge O Ag O Ge Ag O O O Ag Ag Ag Ag O O O Ag Ge O Ag O Ge O O Ge O Ag O Ge Ag O O O Ag Ag F Mg F F Mg F F Mg F F Mg F F Mg F F Mg F F Mg F F Mg F F Mg F F Mg F F Mg F F Mg F F Mg F F Mg F F Mg F F Mg F F Mg F F Mg F F Mg F F Mg F F Mg F F Mg F F Mg F F Mg F F Mg F F Mg F F Mg F F Mg F F Mg F F Mg F F Mg F F Mg F", "substrate_atoms": 96, "positions_from_the_learned_potential_A": [[0.37, 7.54, 6.71], [4.45, 2.34, 6.82], [4.19, 12.02, 6.81], [1.03, 9.47, 6.92], [0.35, 5.51, 6.91], [2.63, 0.51, 7.62], [0.16, 10.71, 7.74], [3.23, 3.9, 8.15], [2.47, 7.94, 8.24], [1.3, 1.93, 8.46], [4.41, 5.2, 8.49], [1.28, 11.47, 8.94], [3.65, 9.9, 8.88], [2.09, 3.23, 9.32], [3.69, 6.48, 9.46], [4.49, 0.91, 9.86], [0.92, 4.5, 9.67], [2.45, 10.63, 9.97], [0.42, 7.95, 10.31], [2.88, 2.67, 10.75], [3.24, 11.9, 10.88], [1.73, 9.46, 11.02], [2.41, 6.06, 11.34], [1.9, 0.74, 11.83], [4.23, 3.88, 11.86], [0.09, 11.12, 12.32], [3.96, 7.63, 12.55], [0.93, 5.25, 12.88], [0.69, 2.04, 13.01], [2.75, 9.23, 13.28], [0.11, 6.58, 13.67], [3.37, 0.17, 13.93], [2.24, 3.74, 13.98], [1.4, 10.7, 14.15], [4.55, 1.42, 14.41], [1.29, 7.52, 14.63], [3.61, 5.85, 14.84], [2.22, 11.95, 15.06], [3.72, 2.67, 15.33], [4.56, 9.64, 15.49], [1.04, 0.63, 15.54], [2.43, 6.79, 15.8], [0.42, 4.15, 16.19], [3.01, 11.34, 16.46], [3.25, 8.12, 16.59], [1.64, 5.74, 16.92], [2.41, 2.25, 17.15], [1.9, 9.49, 17.61], [4.23, 0.06, 17.64], [0.09, 7.3, 18.1], [3.96, 3.81, 18.33], [0.93, 1.43, 18.66], [0.69, 10.79, 18.79], [2.75, 5.41, 19.06], [0.11, 2.76, 19.45], [3.37, 8.92, 19.71], [2.24, 12.49, 19.76], [1.4, 6.88, 19.93], [4.55, 10.17, 20.2], [1.29, 3.7, 20.42], [3.61, 2.03, 20.62], [2.22, 8.13, 20.84], [3.72, 11.42, 21.11], [4.56, 5.81, 21.27], [1.04, 9.38, 21.33], [2.43, 2.97, 21.58], [0.42, 0.33, 21.97], [3.01, 7.51, 22.25], [3.25, 4.3, 22.37], [1.64, 1.92, 22.7], [2.41, 11.0, 22.94], [1.9, 5.67, 23.39], [4.23, 8.81, 23.43], [0.07, 3.46, 23.95], [4.16, 0.16, 24.28], [0.94, 10.22, 24.38], [0.51, 6.85, 24.49], [2.58, 1.51, 24.86], [0.16, 11.5, 25.29], [3.31, 4.91, 25.57], [2.17, 8.56, 25.38], [1.3, 2.99, 25.88], [4.42, 6.26, 25.94], [1.24, 12.12, 26.55], [3.56, 10.65, 26.22], [2.13, 4.28, 26.76], [3.59, 7.53, 26.79], [4.31, 1.77, 26.93], [1.0, 5.62, 27.03], [2.53, 11.33, 27.54], [0.35, 9.24, 27.5], [2.86, 3.86, 28.25], [3.21, 0.17, 28.28], [2.34, 9.92, 28.53], [1.96, 7.25, 28.43], [1.85, 1.84, 28.5], [2.02, 0.41, 47.05], [1.44, 1.98, 46.09], [0.37, 0.41, 45.24], [2.77, 1.98, 44.67], [3.7, 0.41, 43.8], [4.62, 1.98, 42.92], [2.29, 0.41, 42.43], [1.37, 1.98, 41.55], [0.46, 0.41, 40.67], [2.78, 1.98, 40.18], [3.7, 0.41, 39.31], [4.61, 1.99, 38.44], [2.29, 0.42, 37.95], [1.37, 1.98, 37.07], [0.46, 0.41, 36.2], [2.78, 1.98, 35.71], [3.7, 0.41, 34.84], [4.63, 1.99, 33.96], [2.3, 0.42, 33.42], [1.36, 1.99, 32.52], [0.4, 0.42, 31.73], [2.64, 1.99, 31.01], [3.83, 0.3, 30.23], [4.59, 2.04, 29.57], [2.02, 3.55, 47.05], [1.44, 5.13, 46.09], [0.37, 3.56, 45.24], [2.77, 5.13, 44.67], [3.7, 3.55, 43.8], [4.62, 5.13, 42.92], [2.29, 3.56, 42.43], [1.37, 5.13, 41.55], [0.46, 3.55, 40.67], [2.78, 5.12, 40.18], [3.7, 3.56, 39.31], [4.61, 5.13, 38.44], [2.29, 3.56, 37.95], [1.37, 5.13, 37.07], [0.46, 3.55, 36.2], [2.78, 5.12, 35.71], [3.7, 3.56, 34.84], [4.64, 5.11, 34.01], [2.31, 3.54, 33.42], [1.37, 5.09, 32.6], [0.37, 3.59, 31.72], [2.65, 5.16, 31.1], [3.75, 3.71, 30.14], [0.07, 5.35, 29.64], [2.02, 6.7, 47.05], [1.44, 8.27, 46.09], [0.37, 6.7, 45.24], [2.77, 8.27, 44.67], [3.7, 6.7, 43.8], [4.62, 8.27, 42.92], [2.29, 6.7, 42.43], [1.37, 8.27, 41.55], [0.46, 6.7, 40.67], [2.78, 8.27, 40.18], [3.7, 6.7, 39.31], [4.61, 8.27, 38.44], [2.29, 6.7, 37.95], [1.37, 8.27, 37.07], [0.46, 6.7, 36.2], [2.78, 8.27, 35.71], [3.7, 6.7, 34.84], [4.64, 8.28, 34.04], [2.36, 6.7, 33.43], [1.36, 8.3, 32.65], [0.41, 6.72, 31.96], [2.58, 8.21, 31.09], [3.79, 6.69, 30.6], [4.52, 8.16, 29.59], [2.02, 9.84, 47.05], [1.44, 11.41, 46.09], [0.37, 9.84, 45.24], [2.77, 11.41, 44.67], [3.7, 9.84, 43.8], [4.62, 11.41, 42.92], [2.29, 9.84, 42.43], [1.37, 11.41, 41.55], [0.46, 9.84, 40.67], [2.78, 11.41, 40.18], [3.7, 9.84, 39.31], [4.61, 11.41, 38.44], [2.29, 9.84, 37.95], [1.37, 11.41, 37.07], [0.46, 9.84, 36.2], [2.78, 11.41, 35.71], [3.7, 9.84, 34.84], [4.63, 11.41, 33.97], [2.32, 9.85, 33.42], [1.33, 11.41, 32.54], [0.33, 9.78, 31.8], [2.69, 11.43, 31.11], [3.6, 9.83, 30.28], [0.1, 11.23, 29.62]], "relaxed_positions_A": [[0.37, 7.54, 6.71], [4.45, 2.34, 6.82], [4.19, 12.02, 6.81], [1.03, 9.47, 6.92], [0.35, 5.51, 6.91], [2.63, 0.51, 7.62], [0.16, 10.71, 7.74], [3.23, 3.9, 8.15], [2.47, 7.94, 8.24], [1.3, 1.93, 8.46], [4.41, 5.2, 8.49], [1.28, 11.47, 8.94], [3.65, 9.9, 8.88], [2.09, 3.23, 9.32], [3.69, 6.48, 9.46], [4.49, 0.91, 9.86], [0.92, 4.5, 9.67], [2.45, 10.63, 9.97], [0.42, 7.95, 10.31], [2.88, 2.67, 10.75], [3.24, 11.9, 10.88], [1.73, 9.46, 11.02], [2.41, 6.06, 11.34], [1.9, 0.74, 11.83], [4.23, 3.88, 11.86], [0.09, 11.12, 12.32], [3.96, 7.63, 12.55], [0.93, 5.25, 12.88], [0.69, 2.04, 13.01], [2.75, 9.23, 13.28], [0.11, 6.58, 13.67], [3.37, 0.17, 13.93], [2.24, 3.74, 13.98], [1.4, 10.7, 14.15], [4.55, 1.42, 14.41], [1.29, 7.52, 14.63], [3.61, 5.85, 14.84], [2.22, 11.95, 15.06], [3.72, 2.67, 15.33], [4.56, 9.64, 15.49], [1.04, 0.63, 15.54], [2.43, 6.79, 15.8], [0.42, 4.15, 16.19], [3.01, 11.34, 16.46], [3.25, 8.12, 16.59], [1.64, 5.74, 16.92], [2.41, 2.25, 17.15], [1.9, 9.49, 17.61], [4.23, 0.06, 17.64], [0.09, 7.3, 18.1], [3.96, 3.81, 18.33], [0.93, 1.43, 18.66], [0.69, 10.79, 18.79], [2.75, 5.41, 19.06], [0.11, 2.76, 19.45], [3.37, 8.92, 19.71], [2.24, 12.49, 19.76], [1.4, 6.88, 19.93], [4.55, 10.17, 20.2], [1.29, 3.7, 20.42], [3.61, 2.03, 20.62], [2.22, 8.13, 20.84], [3.72, 11.42, 21.11], [4.56, 5.81, 21.27], [1.04, 9.38, 21.33], [2.43, 2.97, 21.58], [0.42, 0.33, 21.97], [3.01, 7.51, 22.25], [3.25, 4.3, 22.37], [1.64, 1.92, 22.7], [2.41, 11.0, 22.94], [1.9, 5.67, 23.39], [4.23, 8.81, 23.43], [0.06, 3.45, 23.94], [4.17, 0.16, 24.27], [0.95, 10.22, 24.38], [0.51, 6.85, 24.47], [2.59, 1.51, 24.85], [0.16, 11.5, 25.29], [3.33, 4.91, 25.56], [2.16, 8.55, 25.38], [1.3, 2.99, 25.86], [4.43, 6.26, 25.93], [1.23, 12.12, 26.56], [3.54, 10.66, 26.2], [2.14, 4.28, 26.74], [3.6, 7.53, 26.77], [4.3, 1.78, 26.92], [1.02, 5.62, 27.02], [2.53, 11.33, 27.53], [0.34, 9.25, 27.49], [2.86, 3.85, 28.24], [3.22, 0.17, 28.27], [2.35, 9.92, 28.52], [1.94, 7.27, 28.42], [1.84, 1.83, 28.49], [2.02, 0.41, 47.05], [1.44, 1.98, 46.1], [0.37, 0.42, 45.25], [2.77, 1.98, 44.68], [3.7, 0.41, 43.81], [4.62, 1.99, 42.93], [2.29, 0.41, 42.43], [1.37, 1.99, 41.55], [0.46, 0.41, 40.68], [2.78, 1.98, 40.19], [3.7, 0.41, 39.32], [4.61, 1.99, 38.44], [2.29, 0.42, 37.95], [1.37, 1.99, 37.08], [0.46, 0.41, 36.21], [2.78, 1.98, 35.71], [3.7, 0.41, 34.84], [4.63, 1.99, 33.96], [2.3, 0.42, 33.42], [1.35, 1.99, 32.52], [0.4, 0.41, 31.72], [2.64, 2.0, 31.0], [3.82, 0.3, 30.23], [4.59, 2.04, 29.57], [2.02, 3.56, 47.05], [1.44, 5.13, 46.1], [0.37, 3.56, 45.25], [2.77, 5.13, 44.68], [3.7, 3.56, 43.81], [4.62, 5.13, 42.93], [2.29, 3.56, 42.43], [1.37, 5.13, 41.55], [0.46, 3.56, 40.68], [2.78, 5.13, 40.19], [3.7, 3.56, 39.32], [4.61, 5.13, 38.44], [2.29, 3.56, 37.95], [1.37, 5.13, 37.08], [0.46, 3.56, 36.21], [2.78, 5.13, 35.71], [3.7, 3.56, 34.84], [4.64, 5.12, 34.0], [2.31, 3.54, 33.42], [1.37, 5.09, 32.61], [0.37, 3.6, 31.71], [2.65, 5.17, 31.1], [3.74, 3.71, 30.14], [0.06, 5.35, 29.63], [2.02, 6.7, 47.05], [1.44, 8.27, 46.1], [0.37, 6.7, 45.25], [2.77, 8.27, 44.68], [3.7, 6.7, 43.81], [4.62, 8.27, 42.93], [2.29, 6.7, 42.43], [1.37, 8.27, 41.55], [0.46, 6.7, 40.68], [2.78, 8.27, 40.19], [3.7, 6.7, 39.32], [4.61, 8.27, 38.44], [2.29, 6.7, 37.95], [1.37, 8.27, 37.08], [0.46, 6.7, 36.21], [2.78, 8.27, 35.71], [3.7, 6.7, 34.84], [4.64, 8.28, 34.03], [2.37, 6.7, 33.42], [1.36, 8.3, 32.65], [0.41, 6.72, 31.95], [2.58, 8.21, 31.09], [3.78, 6.69, 30.59], [4.52, 8.17, 29.58], [2.02, 9.84, 47.05], [1.44, 11.41, 46.1], [0.37, 9.84, 45.25], [2.77, 11.41, 44.68], [3.7, 9.84, 43.81], [4.62, 11.41, 42.93], [2.29, 9.84, 42.43], [1.37, 11.42, 41.55], [0.46, 9.84, 40.68], [2.78, 11.41, 40.19], [3.7, 9.84, 39.32], [4.61, 11.42, 38.44], [2.29, 9.85, 37.95], [1.37, 11.42, 37.08], [0.46, 9.84, 36.21], [2.78, 11.41, 35.71], [3.7, 9.84, 34.84], [4.62, 11.41, 33.97], [2.32, 9.85, 33.42], [1.33, 11.41, 32.54], [0.33, 9.78, 31.8], [2.69, 11.43, 31.11], [3.6, 9.83, 30.29], [0.1, 11.23, 29.61]], "largest_force_eV_per_A": 0.034}, "notes_on_the_results": {"warnings": ["Ag₂GeO₃'s bare levels, and so the dipole, are those of its partly filled plane, and may be far from a real surface's. So may the line-up, where the crystals hardly bond."]}, "run_times": ["structure search with the learned potential PET-MAD and D3 (192 atoms): 802 s on 16 vCPUs (AMD EPYC).", "r²SCAN+rVV10 potentials and edges of a bulk crystal in our DFT code, 2 runs (6 to 24 atoms): 3 to 10 s each on 16 vCPUs (AMD EPYC).", "HSE06 band edges of a bulk crystal in our DFT code (24 atoms): 21 s on 60 vCPUs (AMD EPYC).", "HSE06 band edges of a bulk crystal in our DFT code (6 atoms): 5 s on 16 vCPUs (Intel Xeon).", "r²SCAN+rVV10 relaxation of a slab in our DFT code, 7 runs (96 to 192 atoms): 96 to 1,134 s each on 16 vCPUs (AMD EPYC, Intel Xeon).", "r²SCAN+rVV10 single point of a slab in our DFT code, 7 runs (96 to 192 atoms): 52 to 428 s each on 16 vCPUs (AMD EPYC, Intel Xeon)."]}